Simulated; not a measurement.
{"material": "P-4m2 InGaAs₂(112) [zincblende (110)] on F-43m InSb(110)", "family": "junctions of semiconductors and insulators", "design": {"substrate": "InSb", "film": "InGaAs2", "fit": 1}, "method": "One abrupt interface between two stoichiometric slabs in vacuum, at 0 K, with the film strained to the substrate. Indices are on the axes of each space group's standard setting. Each crystal was relaxed beforehand in r²SCAN+rVV10 in VASP. The learned potential PET-MAD ranked its faces and endings, and with D3 chose the arrangement, and but for magnetic metals and some other magnets set the film's thinning and inner displacements and each slab's far face, which DFT holds as they are. r²SCAN+rVV10 in our DFT code (PAW, 480 eV, dipole correction) relaxed up to 6 Å on each side of the interface, and the same atoms of each slab alone, for up to three pairs of endings. The values are those of the pair with the highest work of separation less the cost of its two cuts, which is the potential's less what the bare slabs gain in DFT. Band edges are those of the unstrained bulk crystals in HSE06, plus any spin–orbit shift from r²SCAN in VASP, lined up by the atoms' potentials in each slab's middle, and followed to the interface along any field there.", "check_against_measurements": {"summary": "The valence offsets were compared with published measurements on 103 pairs, whatever face was measured, and the conduction offsets on 40, many of them derived from measured gaps. They were 0.91 and 0.93 eV off (root mean square). Half of the valence offsets were within 0.38 eV, but 19 missed by over 1 eV, and the worst by 3.9 eV. Sorted afterwards, those with a face that is said to be made neutral by a partly filled plane, or with a warning of a field, did no better than predicting no change, and those with a gap of over 6 eV were about 1.2 eV off. The work and the dipole are unchecked. About a fifth of the library was added after this comparison: most of its magnets, ordered alloys and semimetals, every crystal of over 24 atoms, and those with Pr, Nd or a noble gas.", "properties": {"valence offset": {"bar": "missed, with a mean error in a change of 0.92 eV, against a bar of 0.35 and 1.76 for predicting no change", "least_change_taken_as_resolved": "0.95 eV"}, "conduction offset": {"bar": "missed, with a mean error in a change of 0.70 eV, against a bar of 0.35 and 1.42 for predicting no change", "least_change_taken_as_resolved": "0.95 eV"}}}, "known_limit": "Our DFT code often warns that a k-mesh, which is shifted off Γ, lacks the crystal's symmetry. For 107 bulk crystals with that warning, the HSE06 gaps were within 0.1 eV of VASP's. Its effect on the slabs is untested.", "warnings": ["InGaAs₂ is a small ordered cell, which stands for a crystal whose mixed atoms are usually disordered. Its gap and band edges may differ from a random one's by a few tenths of an eV.", "Nothing tests how far the two crystals would react in time, or whether this interface could be grown. Other faces, endings or oxygen contents can give very different values."], "caution": "Some of these results are doubtful; see the notes after them.", "substrate": {"formula": "InSb", "space_group": "F-43m", "lattice_lengths_A": [6.528, 6.528, 6.528], "face": "(110)", "cells_in_the_ending": 1, "outer_planes_before_relaxing": "InSb, InSb at 2.3 Å", "on_the_relaxed_bare_face": "each element's outermost atom lies at a depth of 0.0 Å for Sb and 0.8 Å for In", "hse06_gap_eV": 0.09, "r2scan_rvv10_gap_without_spin_orbit_coupling_eV": 0.09, "spin_orbit_coupling_included": true, "bare_ionisation_energy_eV": 4.59, "bare_electron_affinity_eV": 4.5}, "film": {"formula": "InGaAs2", "space_group": "P-4m2", "lattice_lengths_A": [4.129, 4.129, 5.929], "face": "(112)", "cells_in_the_ending": 1, "outer_planes_before_relaxing": "InGaAs₂, InGaAs₂ at 2.2 Å", "on_the_relaxed_bare_face": "each element's outermost atom lies at a depth of 0.0 Å for As, 0.8 Å for In and 0.9 Å for Ga", "note": "The lattice lengths are the unstrained crystal's, and the bare levels the strained film's.", "hse06_gap_eV": 0.56, "r2scan_rvv10_gap_without_spin_orbit_coupling_eV": 0.33, "spin_orbit_coupling_included": true, "bare_ionisation_energy_eV": 4.96, "bare_electron_affinity_eV": 4.4}, "fit": "2 cells of InGaAs₂(112) on 3 of InSb(110), with [11-1] along [1-1-2], in 90.4 Å² and 148 atoms; the film is strained by −3.2% and −3.9% in the plane and +2.6% along its normal", "values": {"valence_offset_eV": -0.1, "conduction_offset_eV": 0.37, "work_of_separation_J_per_m2": 0.62, "shortest_distance_across_A": 2.64, "interface_dipole_eV": 0.27, "alignment": "between types I and II, as the two valence edges are nearly level"}, "standard_errors": {}, "definitions": {"valence_offset_eV": "The film's valence edge less the substrate's.", "conduction_offset_eV": "The film's conduction edge less the substrate's.", "work_of_separation_J_per_m2": "The energy to part the interface into two relaxed slabs, with the film still strained.", "shortest_distance_across_A": "The shortest distance between an atom of the substrate and one of the film.", "interface_dipole_eV": "How far joining raises the film's levels against the substrate's, from where a common vacuum level puts them."}, "search": ["the learned potential PET-MAD, with D3's dispersion, relaxed 32 placings, and has a work of separation of 0.61 J/m² for this one", "InSb ends, before relaxing and in one cell of its face, in InSb, InSb at 2.3 Å", "InGaAs₂ ends, before relaxing and in one cell of its face, in InGaAs₂, InGaAs₂ at 2.2 Å", "InGaAs₂'s indices are on its ordered cell's axes, and its (112) is the (110) face of its parent zincblende"], "other_endings": [], "bonding": "shortest distance across 2.64 Å (As–Sb, the film's atom first); contacts within 1.17 times their covalent radii and 0.7 Å of both atoms' shortest: As–Sb 1.1 per nm² at 2.64 Å, As–In 2.2 per nm² at 2.65–2.97 Å, Ga–In 1.1 per nm² at 2.65 Å, Ga–Sb 1.1 per nm² at 2.71 Å, In–Sb 1.1 per nm² at 2.82 Å, In–In 1.1 per nm² at 3.10 Å", "structure": {"cell_A": [[4.616, 6.528, 0.0], [-9.231, 6.528, 0.0], [0.0, 0.0, 60.48]], "symbols": "In Sb In Sb In Sb In Sb In Sb In Sb In Sb In Sb In Sb In Sb In Sb In Sb In Sb In Sb In Sb In Sb In Sb In Sb In Sb In Sb In Sb In Sb In Sb In Sb In Sb In Sb In Sb In Sb In Sb In Sb As In Ga As As In Ga As As In Ga As As In Ga As As In Ga As As In Ga As As In Ga As As In Ga As As In Ga As As In Ga As As In Ga As As In Ga As As In Ga As As In Ga As As In Ga As As In Ga As As In Ga As As In Ga As As In Ga As As In Ga As As In Ga As As In Ga As", "substrate_atoms": 60, "positions_from_the_learned_potential_A": [[-2.31, 10.26, 8.53], [-4.62, 11.63, 7.71], [-4.61, 6.47, 10.22], [-2.3, 8.11, 10.31], [-2.31, 9.79, 12.58], [-4.62, 11.42, 12.58], [-4.62, 6.53, 14.89], [-2.31, 8.16, 14.89], [-2.31, 9.79, 17.2], [-4.62, 11.42, 17.2], [-4.62, 6.53, 19.51], [-2.31, 8.16, 19.51], [-2.31, 9.79, 21.82], [-4.62, 11.42, 21.82], [-4.62, 6.53, 24.12], [-2.31, 8.16, 24.12], [-2.31, 9.67, 26.49], [-4.59, 11.31, 26.39], [-4.8, 6.75, 28.54], [-2.15, 8.01, 28.81], [2.3, 3.73, 8.53], [0.0, 5.1, 7.71], [-4.61, 13.0, 10.22], [-6.92, 8.11, 10.31], [2.31, 3.26, 12.58], [-0.0, 4.9, 12.58], [0.0, 0.0, 14.89], [-6.92, 8.16, 14.89], [-6.92, 9.79, 17.2], [-0.0, 4.9, 17.2], [0.0, 0.0, 19.51], [-6.92, 8.16, 19.51], [2.31, 3.26, 21.82], [-0.0, 4.9, 21.82], [0.0, 0.0, 24.12], [-6.92, 8.16, 24.12], [2.26, 3.29, 26.37], [0.03, 4.96, 26.43], [-4.62, 12.62, 28.85], [-7.23, 8.16, 28.6], [-2.31, 3.73, 8.53], [-4.62, 5.1, 7.71], [0.01, 6.47, 10.22], [2.31, 8.11, 10.31], [-2.31, 3.26, 12.58], [-4.62, 4.9, 12.58], [0.0, 6.53, 14.89], [-2.31, 1.63, 14.89], [-2.31, 3.26, 17.2], [-4.62, 4.9, 17.2], [0.0, 6.53, 19.51], [2.31, 8.16, 19.51], [-2.31, 3.26, 21.82], [-4.62, 4.9, 21.82], [0.0, 6.53, 24.12], [-2.31, 1.63, 24.12], [-2.31, 3.43, 26.34], [-4.7, 4.89, 26.43], [0.22, 6.56, 28.73], [-2.1, 1.6, 28.44], [-6.08, 5.79, 52.77], [2.87, 6.64, 51.96], [-4.06, 6.73, 51.92], [-4.09, 9.04, 52.56], [-7.18, 8.98, 50.32], [-7.13, 6.4, 50.4], [-4.87, 9.7, 50.31], [-4.94, 12.11, 50.1], [-3.74, 8.95, 48.22], [0.9, 3.12, 48.09], [3.17, 6.45, 48.09], [-6.16, 5.6, 48.06], [-4.9, 12.2, 46.08], [-4.86, 9.64, 45.98], [-7.22, 6.4, 45.99], [-7.29, 8.81, 45.89], [-6.07, 5.64, 43.95], [-1.42, 9.61, 43.85], [0.84, 3.11, 43.85], [-3.84, 8.79, 43.75], [-7.24, 8.88, 41.82], [-7.21, 6.32, 41.72], [-4.94, 9.61, 41.72], [-5.01, 12.02, 41.62], [-3.8, 8.86, 39.68], [0.85, 3.03, 39.58], [-1.5, 9.59, 39.59], [-6.19, 5.47, 39.49], [-4.97, 12.1, 37.55], [-4.94, 9.54, 37.45], [-7.29, 6.3, 37.45], [-7.36, 8.71, 37.35], [-6.12, 5.53, 35.38], [3.13, 6.35, 35.37], [0.7, 3.0, 35.33], [-3.85, 8.67, 35.29], [-7.35, 8.79, 33.34], [-7.15, 6.22, 33.07], [-5.08, 9.58, 33.41], [-4.98, 11.97, 33.24], [-4.37, 9.14, 31.18], [1.07, 2.92, 30.94], [3.25, 6.12, 31.15], [-6.24, 5.31, 30.68], [-1.47, 2.53, 52.77], [-1.74, 9.9, 51.96], [0.56, 3.47, 51.92], [0.53, 5.77, 52.56], [-2.57, 5.71, 50.32], [-2.51, 3.14, 50.4], [-0.26, 6.44, 50.31], [-0.33, 8.85, 50.1], [0.87, 5.68, 48.22], [-3.72, 6.38, 48.09], [-1.45, 9.71, 48.09], [-1.55, 2.34, 48.06], [-0.28, 8.93, 46.08], [-0.25, 6.37, 45.98], [-2.6, 3.14, 45.99], [-2.67, 5.55, 45.89], [-1.46, 2.38, 43.95], [3.19, 6.35, 43.85], [-3.77, 6.37, 43.85], [0.77, 5.52, 43.75], [-2.63, 5.62, 41.82], [-2.59, 3.06, 41.72], [-0.33, 6.35, 41.72], [-0.4, 8.76, 41.62], [0.82, 5.59, 39.68], [-3.76, 6.3, 39.58], [3.12, 6.32, 39.59], [-1.57, 2.21, 39.49], [-0.35, 8.83, 37.55], [-0.32, 6.27, 37.45], [-2.67, 3.04, 37.45], [-2.74, 5.45, 37.35], [-1.63, 2.36, 35.34], [-1.42, 9.49, 35.27], [-3.83, 6.26, 35.35], [0.74, 5.42, 35.21], [-2.62, 5.53, 33.31], [-2.74, 2.99, 33.0], [-0.29, 6.22, 33.12], [-0.53, 8.62, 32.96], [0.88, 5.5, 31.06], [-4.14, 6.61, 31.58], [-1.96, 9.45, 31.1], [-1.42, 2.05, 30.95]], "relaxed_positions_A": [[-2.31, 10.26, 8.53], [-4.62, 11.63, 7.71], [-4.61, 6.47, 10.22], [-2.3, 8.11, 10.31], [-2.31, 9.79, 12.58], [-4.62, 11.42, 12.58], [-4.62, 6.53, 14.89], [-2.31, 8.16, 14.89], [-2.31, 9.79, 17.2], [-4.62, 11.42, 17.2], [-4.62, 6.53, 19.51], [-2.31, 8.16, 19.51], [-2.31, 9.79, 21.82], [-4.62, 11.42, 21.82], [-4.62, 6.53, 24.12], [-2.31, 8.16, 24.12], [-2.28, 9.71, 26.46], [-4.6, 11.31, 26.38], [-4.78, 6.79, 28.6], [-2.13, 8.06, 28.78], [2.3, 3.73, 8.53], [0.0, 5.1, 7.71], [-4.61, 13.0, 10.22], [-6.92, 8.11, 10.31], [2.31, 3.26, 12.58], [0.0, 4.9, 12.58], [0.0, 0.0, 14.89], [-6.92, 8.16, 14.89], [-6.92, 9.79, 17.2], [0.0, 4.9, 17.2], [0.0, 0.0, 19.51], [-6.92, 8.16, 19.51], [2.31, 3.26, 21.82], [0.0, 4.9, 21.82], [0.0, 0.0, 24.12], [-6.92, 8.16, 24.12], [2.26, 3.27, 26.37], [0.04, 4.95, 26.42], [-4.63, 12.6, 28.87], [-7.23, 8.14, 28.6], [-2.31, 3.73, 8.53], [-4.62, 5.1, 7.71], [0.01, 6.47, 10.22], [2.31, 8.11, 10.31], [-2.31, 3.26, 12.58], [-4.62, 4.9, 12.58], [0.0, 6.53, 14.89], [-2.31, 1.63, 14.89], [-2.31, 3.26, 17.2], [-4.62, 4.9, 17.2], [0.0, 6.53, 19.51], [2.31, 8.16, 19.51], [-2.31, 3.26, 21.82], [-4.62, 4.9, 21.82], [0.0, 6.53, 24.12], [-2.31, 1.63, 24.12], [-2.31, 3.44, 26.34], [-4.68, 4.94, 26.45], [0.2, 6.56, 28.73], [-2.12, 1.61, 28.44], [-6.09, 5.78, 52.79], [2.86, 6.62, 51.98], [-4.07, 6.72, 51.94], [-4.1, 9.02, 52.58], [-7.19, 8.96, 50.34], [-7.14, 6.39, 50.42], [-4.88, 9.69, 50.33], [-4.95, 12.1, 50.12], [-3.75, 8.93, 48.25], [0.89, 3.1, 48.11], [3.16, 6.43, 48.11], [-6.17, 5.59, 48.08], [-4.91, 12.18, 46.1], [-4.87, 9.62, 46.0], [-7.23, 6.38, 46.01], [-7.3, 8.8, 45.91], [-6.08, 5.63, 43.97], [-1.43, 9.6, 43.87], [0.83, 3.1, 43.87], [-3.85, 8.77, 43.77], [-7.25, 8.87, 41.84], [-7.22, 6.31, 41.74], [-4.95, 9.6, 41.74], [-5.02, 12.01, 41.64], [-3.81, 8.84, 39.7], [0.84, 3.02, 39.6], [-1.51, 9.57, 39.61], [-6.19, 5.46, 39.51], [-4.98, 12.08, 37.57], [-4.94, 9.52, 37.47], [-7.3, 6.28, 37.47], [-7.37, 8.7, 37.37], [-6.13, 5.53, 35.4], [3.13, 6.35, 35.39], [0.69, 2.99, 35.35], [-3.86, 8.66, 35.3], [-7.38, 8.78, 33.34], [-7.17, 6.21, 33.08], [-5.09, 9.55, 33.41], [-4.99, 11.95, 33.26], [-4.36, 9.12, 31.18], [1.08, 2.93, 30.93], [3.27, 6.13, 31.16], [-6.25, 5.29, 30.69], [-1.48, 2.52, 52.79], [-1.75, 9.89, 51.98], [0.55, 3.45, 51.94], [0.52, 5.76, 52.58], [-2.58, 5.7, 50.34], [-2.52, 3.12, 50.42], [-0.26, 6.42, 50.33], [-0.34, 8.83, 50.12], [0.86, 5.67, 48.25], [-3.73, 6.37, 48.11], [-1.46, 9.7, 48.11], [-1.56, 2.32, 48.08], [-0.29, 8.92, 46.1], [-0.26, 6.36, 46.0], [-2.61, 3.12, 46.01], [-2.68, 5.53, 45.91], [-1.46, 2.36, 43.97], [3.19, 6.33, 43.87], [-3.78, 6.36, 43.87], [0.76, 5.51, 43.77], [-2.64, 5.6, 41.84], [-2.6, 3.04, 41.74], [-0.34, 6.33, 41.74], [-0.41, 8.75, 41.64], [0.81, 5.58, 39.7], [-3.77, 6.28, 39.6], [3.11, 6.31, 39.61], [-1.58, 2.19, 39.51], [-0.36, 8.82, 37.57], [-0.33, 6.26, 37.47], [-2.68, 3.02, 37.47], [-2.75, 5.43, 37.37], [-1.64, 2.36, 35.36], [-1.43, 9.49, 35.29], [-3.84, 6.25, 35.38], [0.74, 5.41, 35.23], [-2.62, 5.52, 33.35], [-2.75, 2.98, 33.01], [-0.28, 6.21, 33.14], [-0.54, 8.6, 32.98], [0.88, 5.51, 31.06], [-4.15, 6.6, 31.63], [-1.96, 9.42, 31.11], [-1.42, 2.07, 30.95]], "largest_force_eV_per_A": 0.03}, "notes_on_the_results": {"warnings": ["r²SCAN inverts InSb's bands, at least with spin–orbit coupling, so its shifts are those of its p and s levels at Γ, which were told apart once beforehand. Its edges are less sure for that."]}, "run_times": ["structure search with the learned potential PET-MAD and D3 (148 atoms): 248 s on 16 vCPUs (Intel Xeon).", "r²SCAN+rVV10 potentials and edges of a bulk crystal in our DFT code, 2 runs (2 to 4 atoms): 5 to 6 s each on 16 vCPUs (AMD EPYC).", "HSE06 band edges of a bulk crystal in our DFT code, 2 runs (2 to 4 atoms): 6 to 7 s each on 16 vCPUs (AMD EPYC).", "r²SCAN+rVV10 relaxation of a slab in our DFT code, 3 runs (60 to 148 atoms): 120 to 337 s each on 16 vCPUs (AMD EPYC, Intel Xeon).", "r²SCAN+rVV10 single point of a slab in our DFT code, 3 runs (60 to 148 atoms): 34 to 422 s each on 16 vCPUs (AMD EPYC)."]}